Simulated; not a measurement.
{"formula": "Pa2N3F", "space_group": "C2/m", "property": "orbital make-up of the electronic states", "method": {"name": "r²SCAN, with Löwdin's projections of the states", "program": "our DFT code", "known_error": "In our tests on 61 crystals, our DFT code and VASP agreed within 0.05 eV on a centre and 1 point on a share nine times in ten, but another choice of orbitals often changes a share by 10 to 60% of itself, and typically moves a centre by 0.1 eV, or by 0.3 for an early metal's d and 0.7 for a metal's p."}, "notes": ["Our DFT code projects the states on free atoms' orbitals, made orthogonal by Löwdin's method, and our own script averages over energy, so counts and shares are approximate.", "A shell's centre is the mean energy of the middle 80% of its filled states, over all its element's atoms, and its marks are the means around their 10% and 90% points. Its count includes its share of the bonds, so a formally empty shell has one too.", "What a shell has below the lowest energy that is counted, as in the 2s bands of N, O and F, is left out, so its count can be short.", "Energies are from the valence-band top, and states are counted down to −12 eV. A shell may have gaps between its marks, so its centre is a mean and needn't be a level. Weight in a distant band can pull a mark far out, and the centre too.", "In reality the 5f states of Pa are much changed by spin–orbit coupling and by correlation, which are left out, so their figures are only a rough guide.", "The shares of the highest filled and the lowest empty state are means over any states that are degenerate with them. Those within 0.3 eV can differ, since a flatter band nearby can outweigh that state.", "The rest of the states lies in shells that aren't named, such as most elements' outer s, or in no orbital, as between the atoms. Most metals' empty p shells aren't projected on, so their neighbours' counts and shares take in part of that weight.", "The d shell of Pa is wide enough to take in part of the neighbours' states, so its weight in the filled states can be too high.", "The remaining notes are on the crystal's structure and ground state.", "Few compounds of Pa have been made, so a missing competing phase is likelier than usual.", "The gap in r²SCAN is typically 20 to 30% too narrow, by our tests."], "values": {"filled_shells": {"Pa 6d": {"electrons_per_atom": 1.8, "centre_eV": -3.46, "lower_mark_eV": -9.2, "upper_mark_eV": -1.3}, "Pa 5f": {"electrons_per_atom": 1.5, "centre_eV": -1.58, "lower_mark_eV": -4.6, "upper_mark_eV": -0.4}, "N 2p": {"electrons_per_atom": 3.7, "centre_eV": -1.96, "lower_mark_eV": -3.5, "upper_mark_eV": -0.5}, "F 2p": {"electrons_per_atom": 5.4, "centre_eV": -6.47, "lower_mark_eV": -7.0, "upper_mark_eV": -4.9}}, "shares_within_0.3_eV_of_the_valence_band_top_percent": {"N 2p": 67, "Pa 5f": 23, "Pa 6d": 4, "F 2p": 1, "the rest": 5}, "shares_within_0.3_eV_of_the_conduction_band_bottom_percent": {"Pa 5f": 90, "Pa 6d": 7, "N 2p": 2, "the rest": 1}, "shares_of_the_highest_filled_state_percent": {"N 2p": 70, "Pa 5f": 21, "Pa 6d": 4, "the rest": 5}, "shares_of_the_lowest_empty_state_percent": {"Pa 5f": 97, "Pa 6d": 1, "N 2p": 1, "the rest": 1}}, "structure": {"cell": {"a": 12.871, "b": 3.852, "c": 6.7, "beta": 100.14}, "sites": [["Pa", "4i", 0.1276, 0, 0.3926], ["Pa", "4i", 0.3617, 0, 0.1385], ["N", "4i", 0.0662, 0, 0.6887], ["N", "4i", 0.1874, 0, 0.0765], ["N", "4i", 0.3152, 0, 0.4538], ["F", "4i", 0.4445, 0, 0.8249]], "relaxed_in": "r²SCAN", "starting_structure": "a guess, made by putting other elements into another crystal's structure, and relaxing or resizing it with learned potentials"}, "ground_state": {"method": "r²SCAN", "program": "our DFT code", "energy_above_hull_meV_per_atom": 0, "magnetic_order": "none"}, "run_times": {"this_property": ["Our DFT code, r²SCAN single point with density of states (12 atoms, 196 k-points, 2,025-point k-mesh for the density of states): 63 s on 16 vCPUs (Intel Xeon)."]}}